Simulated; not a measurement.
{"formula": "Sc5Al3", "space_group": "C2/m", "property": "magnetic ground state among collinear orders", "method": {"name": "r²SCAN", "program": "dft", "known_error": "On metals with no moment on V to Ni or in an f shell in our tests, it told rightly whether a magnet has a net moment or is an antiferromagnet in 4 of 7, gave moments to 7 of 18 that have no magnetic order, and made weak magnets' moments several times too large. Its competing phases and elements may have used any of our builds. Put on one zero, their energies agreed within 0.13 meV per atom in nine of ten, but about one magnetic run in fifty ended in another state."}, "notes": ["The moments are spins alone, and a site's is that within a sphere whose radius is about 0.4 of its atom's shortest bond.", "A label such as Sc3 counts that element's sites, in the structure's order.", "The polarisation is averaged over about 0.1 eV.", "This is the lowest state found from ten collinear starts."], "caution": "Some of these results are doubtful; see the notes after them.", "structure": {"cell": {"a": 8.268, "b": 14.394, "c": 5.888, "beta": 91.39}, "sites": [["Sc", "4g", 0, 0.1483, 0], ["Sc", "4h", 0, 0.1819, 0.5], ["Sc", "4i", 0.2667, 0, 0.2449], ["Sc", "8j", 0.1222, 0.3809, 0.2549], ["Al", "4i", 0.0949, 0, 0.6945], ["Al", "8j", 0.2001, 0.2971, 0.7879]], "relaxed_in": "r²SCAN", "starting_structure": "a guess, made by putting other elements into another crystal's structure, and relaxing or resizing it with learned potentials"}, "values": {"magnetic_order": "ferromagnetic", "kind_of_order_is_decided_in_this_method": false, "net_moment_μB_per_formula_unit": 0.28, "magnetisation_T": 0.019, "site_moments_μB": {"Sc3": 0.05}, "spin_polarisation_at_fermi_level_percent": 3}, "ground_state": {"method": "r²SCAN", "program": "dft", "energy_above_hull_meV_per_atom": 54}, "notes_on_the_results": {"notes": ["Its moments are too faint for the states to be ranked, so the kind of order isn't decided.", "Learned potentials relaxed some other structures of this formula and put them higher, and DFT didn't calculate them, so one may still be lower.", "DFT often gives a metal weak moments that the real one lacks, so this one's may not be real."]}}